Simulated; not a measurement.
{"formula": "MnV3S6", "space_group": "P6_322", "property": "Bader charges", "method": {"name": "r²SCAN, with Bader's analysis of the density", "program": "our DFT code", "known_error": "In our tests on over 100 crystals, our DFT code's and VASP's mean charges of an element differed by 0.01 e in the median, and by about 0.3 e at most, in perchlorates, where our DFT code's match a calculation with all the electrons."}, "notes": ["A Bader charge is not an oxidation state: in a salt it's usually smaller, and in an alloy it also counts how the atoms share the space.", "Our own script averages the atoms' charges, and gives any maximum of the density on a bond between two like atoms of a non-metal or metalloid to those atoms.", "Electrons between the atoms, as in an electride, count as an atom's unless the density has a maximum there.", "The remaining notes are on the crystal's structure and ground state.", "Without a U, r²SCAN can turn an insulating sulfide or selenide with moments into a metal, as r²SCAN did GaV₄S₈ in our tests, though most such metals had no gap in HSE06 either.", "r²SCAN can give a metal moments that are too large, or that the real one lacks, and can choose the wrong order."], "caution": "The crystal's structure or ground state is in some doubt; see the notes after the results.", "structure": {"cell": {"a": 5.626, "c": 12.377}, "sites": [["Mn", "2c", "1/3", "2/3", 0.25], ["V", "2a", 0, 0, 0], ["V", "4f", "1/3", "2/3", 0.5006], ["S", "12i", 0.0013, 0.333, 0.6178]], "relaxed_in": "r²SCAN", "starting_structure": "a guess, made by putting other elements into another crystal's structure, and relaxing or resizing it with learned potentials"}, "values": {"mean_charges_e": {"Mn": 1.3, "V": 1.46, "S": -0.95}, "mean_basin_volumes_Å3": {"Mn": 10.9, "V": 9.3, "S": 21.8}}, "ground_state": {"method": "r²SCAN", "program": "our DFT code", "energy_above_hull_meV_per_atom": 39, "magnetic_order": "antiferromagnetic"}, "notes_on_the_results": {"notes": ["The remaining notes are on the crystal's structure and ground state.", "In its magnetic order, a distortion shifts atoms by up to 0.01 Å, which is averaged out in the structure that is given."]}, "run_times": {"this_property": ["Our DFT code, r²SCAN single point with Bader charges (40 atoms, 200 k-points, spin-polarised): 7.4 min on 16 vCPUs (AMD EPYC)."]}}